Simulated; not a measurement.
{"material": "amorphous Ge₁₈Si₇Se₇₅", "family": "chalcogenide glasses", "design": {"Ge": 18, "As": 0, "Sb": 0, "Si": 7, "Ga": 0, "chalcogens": {"Se": 100}}, "nominal_atomic_percent": {"Ge": 18, "Si": 7, "Se": 75.0}, "method": "One small cell of this glass, which a learned potential quenched from the melt. r²SCAN-D3 in the DFT code relaxed the atoms without spin, in a cell whose volume the potential had set, and HSE06 was run on the result. A gap lies between a cell's highest filled and lowest empty levels at Γ. The gap without tail states leaves about four orbitals per hundred atoms out of each band. The formation energy is from the elements' crystals, with no correction. The quench is many orders of magnitude faster than any real melt's, and the glass has no hydrogen or pores, so a deposited film may be denser or lighter. This composition may crystallise or unmix when it is really melted. In tests r²SCAN-D3 lowered the potential's resting cells by 20 to 75 meV/atom, so the potential's structures are approximate.", "check_against_measurements": "None of these values has been checked against measurements.", "atoms_in_the_cell": {"Ge": 15, "Se": 60, "Si": 5}, "shows_crystalline_order": false, "formation_energy_ev_per_atom": -0.179, "r2scan_gap_ev": 1.595, "r2scan_gap_without_tail_states_ev": 1.985, "hse06_gap_ev": 2.202, "hse06_gap_without_tail_states_ev": 2.626, "relaxation": {"converged": true, "steps": 13, "energy_change_ev": -1.13, "largest_force_left_ev_per_angstrom": 0.03}, "structure_from_the_learned_potential": {"cubic_cell_side_angstrom": 13.839, "positions_angstrom": {"Ge": [[12.195, 11.605, 12.499], [13.69, 3.449, 10.76], [7.129, 1.87, 12.88], [3.04, 12.478, 5.44], [8.196, 4.67, 13.539], [4.078, 3.584, 6.617], [12.929, 2.342, 7.974], [7.565, 6.46, 10.336], [6.572, 1.885, 6.773], [3.378, 7.587, 2.361], [1.986, 12.53, 13.234], [9.963, 10.094, 10.979], [0.975, 6.173, 1.169], [10.354, 10.299, 3.568], [1.189, 1.752, 5.124]], "Se": [[6.976, 11.804, 10.663], [4.446, 1.523, 7.742], [8.362, 10.809, 4.805], [6.166, 12.675, 0.523], [8.147, 0.071, 0.207], [9.614, 5.157, 1.567], [12.869, 2.388, 12.724], [2.943, 3.261, 4.544], [13.412, 3.33, 5.889], [10.766, 7.95, 3.501], [5.334, 9.896, 6.215], [9.777, 6.727, 9.481], [6.239, 3.559, 0.447], [12.433, 10.778, 6.427], [2.027, 10.414, 4.779], [0.984, 1.933, 9.33], [8.988, 3.068, 11.979], [0.211, 0.724, 3.183], [6.501, 4.371, 9.767], [11.725, 12.31, 0.906], [8.988, 11.661, 6.918], [11.035, 3.259, 1.665], [12.804, 6.247, 13.78], [7.428, 7.462, 1.97], [9.669, 9.017, 8.864], [10.622, 12.366, 10.895], [6.065, 8.054, 9.393], [0.301, 12.614, 11.584], [11.784, 9.259, 12.249], [3.209, 8.899, 6.112], [3.293, 3.816, 11.387], [1.095, 7.586, 3.06], [1.42, 11.515, 1.457], [11.846, 0.233, 7.687], [1.481, 13.785, 6.637], [3.143, 5.329, 7.92], [6.335, 4.092, 6.026], [3.03, 6.781, 0.15], [11.849, 3.957, 9.345], [12.37, 11.401, 4.159], [1.353, 5.187, 11.371], [4.425, 9.72, 2.407], [7.704, 6.82, 12.677], [4.614, 6.033, 3.718], [7.121, 0.49, 4.951], [4.804, 12.045, 7.01], [0.948, 3.89, 1.74], [6.058, 9.076, 0.88], [9.844, 10.966, 1.329], [2.59, 0.812, 0.256], [10.941, 7.594, 5.803], [3.92, 13.555, 3.515], [13.039, 8.526, 6.298], [4.274, 7.295, 10.733], [7.823, 10.081, 12.048], [5.374, 1.083, 11.455], [6.546, 7.307, 4.148], [3.684, 11.405, 11.994], [10.843, 0.684, 5.595], [8.315, 1.342, 8.246]], "Si": [[8.803, 0.058, 6.41], [4.358, 5.161, 9.872], [12.873, 4.023, 0.491], [5.521, 12.749, 12.17], [2.037, 13.593, 2.207]]}}, "structure_relaxed_by_dft": {"cubic_cell_side_angstrom": 13.839, "positions_angstrom": {"Ge": [[12.11, 11.553, 12.392], [13.55, 3.456, 10.773], [6.924, 1.789, 12.974], [3.143, 12.535, 5.448], [8.019, 4.568, 13.616], [4.187, 3.714, 6.523], [12.962, 2.331, 7.934], [7.444, 6.469, 10.367], [6.708, 2.053, 6.741], [3.402, 7.602, 2.424], [1.971, 12.448, 13.237], [9.991, 10.053, 10.806], [0.934, 6.113, 1.337], [10.563, 10.289, 3.656], [1.32, 1.821, 5.094]], "Se": [[6.993, 11.698, 10.742], [4.623, 1.782, 7.828], [8.504, 10.798, 4.834], [6.171, 12.495, 0.596], [8.037, 0.044, 0.274], [9.467, 5.086, 1.632], [12.428, 2.577, 12.677], [3.158, 3.192, 4.44], [13.627, 3.408, 5.947], [10.928, 7.92, 3.469], [5.382, 10.011, 6.309], [9.642, 6.68, 9.39], [5.948, 3.541, 0.383], [12.448, 10.463, 6.594], [2.232, 10.411, 4.763], [0.874, 1.839, 9.468], [8.828, 2.923, 12.109], [0.276, 0.727, 3.238], [6.34, 4.401, 9.857], [11.518, 12.421, 0.704], [8.902, 11.782, 6.93], [10.935, 3.28, 1.913], [12.641, 6.267, 0.267], [7.762, 8.173, 2.095], [9.574, 8.924, 8.721], [10.755, 12.287, 10.568], [6.093, 8.142, 9.373], [0.263, 12.544, 11.598], [11.747, 9.198, 12.147], [3.277, 9.029, 6.373], [3.178, 4.016, 11.341], [1.202, 7.339, 3.351], [1.275, 11.506, 1.457], [11.919, 0.246, 7.419], [1.633, 0.068, 6.652], [3.116, 5.42, 7.749], [6.431, 4.258, 5.938], [2.902, 6.816, 0.227], [11.812, 3.964, 9.199], [12.548, 11.337, 4.387], [1.172, 5.242, 11.379], [4.423, 9.75, 2.322], [7.787, 6.761, 12.716], [5.049, 6.052, 3.335], [7.221, 0.668, 4.868], [4.783, 12.128, 7.118], [0.873, 3.772, 1.67], [5.843, 8.735, 0.755], [9.898, 10.864, 1.413], [2.588, 0.738, 0.237], [10.989, 7.281, 5.728], [3.943, 13.479, 3.422], [13.021, 8.215, 6.439], [4.215, 7.421, 10.588], [8.02, 10.084, 12.13], [5.294, 0.872, 11.49], [6.648, 7.546, 4.079], [3.661, 11.315, 12.0], [10.855, 0.842, 5.403], [8.448, 1.383, 8.191]], "Si": [[8.891, 0.159, 6.309], [4.23, 5.284, 9.755], [12.708, 4.004, 0.6], [5.54, 12.572, 12.262], [2.021, 13.541, 2.194]]}}, "run_times": ["a learned potential's quench at 0.5 K/ps in LAMMPS, 4 melts to a run, 4 runs (400 atoms): 3,760 to 5,550 s each on 4 vCPUs (AMD EPYC, Intel Xeon).", "a learned potential's quench of 6 small cells in LAMMPS (80 atoms): 208 s on 4 vCPUs (AMD EPYC).", "r²SCAN-D3 relaxation, 6 runs (80 atoms): 110 to 383 s each on 16 vCPUs (AMD EPYC, Intel Xeon).", "r²SCAN-D3 single point, 6 runs (80 atoms): 10 to 39 s each on 16 vCPUs (AMD EPYC, Intel Xeon).", "HSE06 single point, 6 runs (80 atoms): 34 to 50 s each on 16 vCPUs (AMD EPYC, Intel Xeon)."]}